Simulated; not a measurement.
{"formula": "PtInSi", "space_group": "P4/nmm", "property": "plasma frequency and Fermi velocity", "method": {"name": "r²SCAN", "program": "The DFT code and BoltzTraP2 26.3.1", "known_error": "In our tests on 28 metals, its plasma frequencies missed the measured ones by 13% in the median and were mostly too high, most of all in the magnets Fe and FeSn, at 1.7 and 2.6 times the measured."}, "notes": ["BoltzTraP2 interpolated the bands from 432 irreducible k-points. The sums over the Fermi surface are at 300 K, without spin–orbit coupling. The plasma frequency is Drude's, unscreened. All electrons are taken to have one mean free path λ, which isn't calculated. Correlations that make electrons heavier are left out."], "structure": {"origin_choice": 2, "cell": {"a": 4.272, "c": 6.12}, "sites": [["Pt", "2c", 0.25, 0.25, 0.3029], ["In", "2a", 0.75, 0.25, 0], ["Si", "2b", 0.75, 0.25, 0.5]], "relaxed_in": "r²SCAN", "starting_structure": "a guess, made by putting other elements into another crystal's structure, and relaxing or resizing it with learned potentials"}, "values": {"plasma_frequency_eV": 6.39, "rms_fermi_velocity_1e5_m_per_s": 9.97, "resistivity_times_mean_free_path_1e-16_ohm_m2": 12.9, "lowest_plasma_frequency_eV": 5.11, "highest_plasma_frequency_eV": 6.95, "resistivity_times_mean_free_path_along_best_axis_1e-16_ohm_m2": 10.9, "resistivity_times_mean_free_path_along_worst_axis_1e-16_ohm_m2": 20.7}, "ground_state": {"method": "r²SCAN", "program": "dft", "energy_above_hull_meV_per_atom": 0, "magnetic_order": "none"}, "notes_on_the_results": {"notes": ["The plasma frequency is 6.95 eV in the ab plane and 5.11 along c, with a root mean square of 6.39. On their own k-mesh, these sums have 0.29 states per eV and atom at the Fermi level.", "The resistivity times λ is 10.9 × 10⁻¹⁶ Ω m² in the ab plane and 20.7 along c, with a harmonic mean of 12.9."]}, "run_times": {"this_property": ["r²SCAN single point with band energies, 2 runs (6 atoms, 392 k-points): 10 s (bands at 75 k-points) and 13 s (bands at 180 k-points) on 4 vCPUs (AMD EPYC).", "r²SCAN single point with band energies, 3 runs (6 atoms, 392 k-points): from 7 s (bands at 432 k-points) to 12 s (bands at 320 k-points) on 16 vCPUs (AMD EPYC), summing to 28 s.", "BoltzTraP2, band interpolation and Boltzmann transport, 3 runs (6 atoms, 4 bands): from 10 s (75 irreducible k-points) to 12 s (432 irreducible k-points) on 4 vCPUs (Intel Xeon), summing to 32 s.", "Together these used 11 vCPU-minutes."]}}